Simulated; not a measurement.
{"material": "Fm-3m Mg₂Ge(111) on R-3 MgTiO₃(0001)", "family": "junctions of semiconductors and insulators", "design": {"substrate": "MgTiO3", "film": "Mg2Ge", "fit": 1}, "method": "One abrupt interface between two stoichiometric slabs in vacuum, at 0 K, with the film strained to the substrate. Indices are on the axes of each space group's standard setting. Each crystal was relaxed beforehand in r²SCAN+rVV10 in VASP. The learned potential PET-MAD ranked its faces and endings, and with D3 chose the arrangement, and but for magnetic metals and some other magnets set the film's thinning and inner displacements and each slab's far face, which DFT holds as they are. r²SCAN+rVV10 in our DFT code (PAW, 480 eV, dipole correction) relaxed up to 6 Å on each side of the interface, and the same atoms of each slab alone, for up to three pairs of endings. The values are those of the pair with the highest work of separation less the cost of its two cuts, which is the potential's less what the bare slabs gain in DFT. Band edges are those of the unstrained bulk crystals in HSE06, plus any spin–orbit shift from r²SCAN in VASP, lined up by the atoms' potentials in each slab's middle, and followed to the interface along any field there.", "check_against_measurements": {"summary": "The valence offsets were compared with published measurements on 103 pairs, whatever face was measured, and the conduction offsets on 40, many of them derived from measured gaps. They were 0.91 and 0.93 eV off (root mean square). Half of the valence offsets were within 0.38 eV, but 19 missed by over 1 eV, and the worst by 3.9 eV. Sorted afterwards, those with a face that is said to be made neutral by a partly filled plane, or with a warning of a field, did no better than predicting no change, and those with a gap of over 6 eV were about 1.2 eV off. The work and the dipole are unchecked. About a fifth of the library was added after this comparison: most of its magnets, ordered alloys and semimetals, every crystal of over 24 atoms, and those with Pr, Nd or a noble gas.", "properties": {"valence offset": {"bar": "missed, with a mean error in a change of 0.92 eV, against a bar of 0.35 and 1.76 for predicting no change", "least_change_taken_as_resolved": "0.95 eV"}, "conduction offset": {"bar": "missed, with a mean error in a change of 0.70 eV, against a bar of 0.35 and 1.42 for predicting no change", "least_change_taken_as_resolved": "0.95 eV"}}}, "known_limit": "Our DFT code often warns that a k-mesh, which is shifted off Γ, lacks the crystal's symmetry. For 107 bulk crystals with that warning, the HSE06 gaps were within 0.1 eV of VASP's. Its effect on the slabs is untested.", "warnings": ["Nothing tests how far the two crystals would react in time, or whether this interface could be grown. Other faces, endings or oxygen contents can give very different values."], "caution": "Some of these results are doubtful; see the notes after them.", "substrate": {"formula": "MgTiO3", "space_group": "R-3", "lattice_lengths_A": [5.045, 5.045, 13.805], "face": "(0001)", "cells_in_the_ending": 1, "outer_planes_before_relaxing": "Mg, O₃ at 0.9 Å, Ti at 1.7 Å, Ti at 2.3 Å", "on_the_relaxed_bare_face": "each element's outermost atom lies at a depth of 0.0 Å for Mg, 0.3 Å for O and 1.1 Å for Ti", "hse06_gap_eV": 5.27, "r2scan_rvv10_gap_without_spin_orbit_coupling_eV": 4.02, "spin_orbit_coupling_included": false, "bare_ionisation_energy_eV": 6.84, "bare_electron_affinity_eV": 1.58}, "film": {"formula": "Mg2Ge", "space_group": "Fm-3m", "lattice_lengths_A": [6.343, 6.343, 6.343], "face": "(111)", "cells_in_the_ending": 1, "outer_planes_before_relaxing": "Mg, Ge at 0.9 Å, Mg at 1.8 Å", "on_the_relaxed_bare_face": "each element's outermost atom lies at a depth of 0.0 Å for Mg and 0.7 Å for Ge", "note": "The lattice lengths are the unstrained crystal's, and the bare levels the strained film's.", "hse06_gap_eV": 0.42, "r2scan_rvv10_gap_without_spin_orbit_coupling_eV": 0.39, "spin_orbit_coupling_included": true, "bare_ionisation_energy_eV": 3.06, "bare_electron_affinity_eV": 2.64}, "fit": "4 cells of Mg₂Ge(111) on 3 of MgTiO₃(0001), with [01-1] along [10-10], in 66.1 Å² and 204 atoms; the film is strained by −2.6% and −2.6% in the plane and +1.4% along its normal", "values": {"valence_offset_eV": 4.67, "conduction_offset_eV": -0.17, "work_of_separation_J_per_m2": 1.13, "shortest_distance_across_A": 2.02, "interface_dipole_eV": 0.89, "alignment": "straddling (type I), with the lower conduction edge in Mg₂Ge and the higher valence edge in Mg₂Ge"}, "standard_errors": {"valence_offset_eV": 0.2, "conduction_offset_eV": 0.2, "interface_dipole_eV": 0.2}, "definitions": {"valence_offset_eV": "The film's valence edge less the substrate's.", "conduction_offset_eV": "The film's conduction edge less the substrate's.", "work_of_separation_J_per_m2": "The energy to part the interface into two relaxed slabs, with the film still strained.", "shortest_distance_across_A": "The shortest distance between an atom of the substrate and one of the film.", "interface_dipole_eV": "How far joining raises the film's levels against the substrate's, from where a common vacuum level puts them.", "standard_errors": "Rough allowances for tied endings, a field in a slab, charge in r²SCAN's bands or a semimetal's gap on the k-mesh. They aren't statistical, and leave out the method's own error."}, "search": ["the learned potential PET-MAD, with D3's dispersion, relaxed 32 placings, and has a work of separation of 1.33 J/m² for this one", "MgTiO₃ ends, before relaxing and in one cell of its face, in Mg, O₃ at 0.9 Å, Ti at 1.7 Å, Ti at 2.3 Å", "Mg₂Ge ends, before relaxing and in one cell of its face, in Mg, Ge at 0.9 Å, Mg at 1.8 Å"], "other_endings": [], "bonding": "shortest distance across 2.02 Å (Mg–O, the film's atom first); contacts within 1.17 times their covalent radii and 0.7 Å of both atoms' shortest: Mg–O 13.6 per nm² at 2.02–2.22 Å, Ge–Mg 4.5 per nm² at 2.70–2.72 Å", "structure": {"cell_A": [[0.0, 8.738, 0.0], [-7.567, -4.369, 0.0], [0.0, 0.0, 56.0]], "symbols": "Mg O O O Ti Ti O O O Mg Mg O O O Ti Ti O O O Mg Mg O O O Ti Ti O O O Mg Mg O O O Ti Ti O O O Mg Mg O O O Ti Ti O O O Mg Mg O O O Ti Ti O O O Mg Mg O O O Ti Ti O O O Mg Mg O O O Ti Ti O O O Mg Mg O O O Ti Ti O O O Mg Mg O O O Ti Ti O O O Mg Mg O O O Ti Ti O O O Mg Mg O O O Ti Ti O O O Mg Mg Ge Mg Mg Ge Mg Mg Ge Mg Mg Ge Mg Mg Ge Mg Mg Ge Mg Mg Ge Mg Mg Ge Mg Mg Ge Mg Mg Ge Mg Mg Ge Mg Mg Ge Mg Mg Ge Mg Mg Ge Mg Mg Ge Mg Mg Ge Mg Mg Ge Mg Mg Ge Mg Mg Ge Mg Mg Ge Mg Mg Ge Mg Mg Ge Mg Mg Ge Mg Mg Ge Mg Mg Ge Mg Mg Ge Mg Mg Ge Mg Mg Ge Mg", "substrate_atoms": 120, "positions_from_the_learned_potential_A": [[-5.05, -0.0, 6.7], [-3.41, 2.73, 7.03], [-0.98, 1.59, 7.03], [-3.18, 0.05, 7.03], [-5.05, 2.91, 7.86], [-2.53, 1.46, 8.37], [-4.2, 1.59, 9.23], [-6.61, 2.84, 9.23], [-4.32, 4.31, 9.23], [-2.52, 4.37, 10.18], [-5.04, 2.91, 10.72], [-0.84, 1.29, 11.65], [-3.51, 0.08, 11.65], [-3.22, 2.99, 11.65], [-2.52, 1.46, 12.45], [-2.52, 4.37, 13.06], [-1.68, 0.17, 13.86], [-4.06, 1.37, 13.86], [-1.83, 2.83, 13.86], [-5.04, 2.91, 14.76], [-2.52, 1.46, 15.35], [-5.89, 4.2, 16.25], [-3.51, 3.0, 16.25], [-5.74, 1.54, 16.25], [-5.04, 0.0, 17.05], [-5.04, 2.91, 17.66], [-6.73, 3.08, 18.47], [-4.06, 4.28, 18.47], [-4.35, 1.37, 18.47], [-2.52, 1.46, 19.32], [-5.04, 0.01, 19.9], [-3.34, 2.76, 20.89], [-0.98, 1.52, 20.89], [-3.24, 0.09, 20.9], [-5.06, 2.94, 21.63], [-2.52, 1.45, 22.24], [-4.19, 1.65, 23.15], [-6.64, 2.91, 23.05], [-4.43, 4.29, 23.04], [-2.63, 4.28, 23.85], [-0.0, -0.0, 6.7], [-5.94, -1.64, 7.03], [-3.5, 5.96, 7.03], [-5.71, 4.42, 7.03], [-0.0, 2.91, 7.86], [-5.05, -2.91, 8.37], [-6.72, -2.78, 9.23], [-1.57, 2.84, 9.23], [-6.85, -0.06, 9.23], [-5.05, 0.0, 10.18], [-0.0, 2.91, 10.72], [-3.36, 5.66, 11.65], [-6.03, 4.45, 11.65], [-5.74, -1.37, 11.65], [-5.04, 5.82, 12.45], [-5.04, -0.0, 13.06], [-4.2, 4.53, 13.86], [-6.58, -3.0, 13.86], [-4.35, -1.54, 13.86], [-0.0, 2.91, 14.76], [-5.04, 5.82, 15.35], [-0.84, 4.2, 16.25], [-6.03, -1.37, 16.25], [-0.7, 1.54, 16.25], [-7.57, 4.37, 17.05], [-0.0, 2.91, 17.66], [-1.68, 3.08, 18.47], [-6.58, -0.08, 18.47], [-6.87, -2.99, 18.47], [-5.04, -2.91, 19.29], [-0.01, 8.73, 19.9], [-5.88, -1.62, 20.83], [-3.5, 5.9, 20.83], [-5.75, 4.45, 20.82], [-7.54, -1.46, 21.63], [-5.04, -2.91, 22.19], [-6.68, -2.68, 23.05], [-1.52, 2.8, 23.15], [-6.77, -0.07, 23.05], [-4.91, -0.05, 23.85], [-2.53, 4.37, 6.7], [-0.89, 7.1, 7.03], [-6.02, 1.59, 7.03], [-0.66, 4.42, 7.03], [-2.53, -1.46, 7.86], [-0.0, 5.82, 8.37], [-1.67, 5.96, 9.23], [-4.09, -1.53, 9.23], [-1.8, -0.06, 9.23], [-0.0, 0.0, 10.18], [-2.52, -1.46, 10.72], [-5.89, 1.29, 11.65], [-0.98, 4.45, 11.65], [-0.7, 7.36, 11.65], [-7.57, 1.46, 12.45], [-0.0, 8.74, 13.06], [-6.73, 0.17, 13.86], [-1.54, 5.74, 13.86], [-6.87, 2.83, 13.86], [-2.52, 7.28, 14.76], [-7.57, 1.46, 15.35], [-3.36, -0.17, 16.25], [-0.98, 7.37, 16.25], [-3.22, 5.91, 16.25], [-2.52, 4.37, 17.05], [-2.52, 7.28, 17.66], [-4.2, -1.29, 18.47], [-1.54, -0.08, 18.47], [-1.83, 5.74, 18.47], [-7.57, 1.46, 19.32], [-2.51, 4.37, 19.9], [-0.83, 7.12, 20.89], [-6.03, 1.53, 20.89], [-0.7, 4.45, 20.89], [-2.53, 7.26, 21.63], [-7.56, 1.46, 22.25], [-1.72, 5.9, 23.05], [-4.01, -1.61, 23.05], [-1.85, -0.09, 23.15], [-0.02, 0.14, 23.86], [-1.27, -0.72, 49.3], [-0.01, 5.83, 48.53], [-6.32, 3.65, 47.52], [-0.01, 5.83, 45.71], [-6.32, 3.65, 44.75], [-1.27, -0.72, 43.83], [-6.32, 3.65, 42.0], [-1.27, -0.72, 41.06], [-0.01, 5.83, 40.12], [-1.28, -0.72, 38.28], [-0.01, 5.83, 37.34], [-6.32, 3.65, 36.41], [-0.01, 5.83, 34.57], [-6.32, 3.65, 33.63], [-1.27, -0.72, 32.69], [-6.32, 3.65, 30.86], [-1.3, -0.74, 29.95], [-0.01, 5.83, 28.96], [-1.29, 7.83, 27.18], [-0.01, 5.83, 25.99], [-5.26, 2.87, 24.52], [-5.06, 1.47, 49.3], [-3.79, -0.72, 48.53], [-2.53, 1.47, 47.52], [-3.8, -0.72, 45.71], [-2.54, 1.47, 44.75], [-5.06, 1.47, 43.83], [-2.54, 1.46, 42.0], [-5.06, 1.46, 41.06], [-3.8, -0.72, 40.12], [-5.06, 1.46, 38.28], [-3.8, -0.72, 37.34], [-2.54, 1.47, 36.41], [-3.8, -0.72, 34.57], [-2.54, 1.46, 33.63], [-5.06, 1.47, 32.69], [-2.54, 1.46, 30.86], [-5.06, 1.49, 29.95], [-3.84, -0.7, 28.97], [-5.21, 1.58, 27.17], [-3.97, -0.63, 26.31], [-2.53, 1.46, 25.82], [-1.27, 3.65, 49.3], [-0.01, 1.47, 48.53], [-6.32, -0.72, 47.52], [-0.01, 1.47, 45.71], [-6.32, -0.72, 44.75], [-1.27, 3.65, 43.83], [-6.32, -0.72, 42.0], [-1.27, 3.65, 41.06], [-0.01, 1.47, 40.12], [-1.28, 3.65, 38.28], [-0.01, 1.46, 37.34], [-6.32, -0.72, 36.41], [-0.01, 1.46, 34.57], [-6.32, -0.72, 33.63], [-1.27, 3.65, 32.69], [-6.32, -0.72, 30.86], [-1.25, 3.64, 29.95], [-0.01, 1.41, 28.97], [-1.09, 3.72, 27.18], [-0.01, 1.26, 26.31], [-7.49, -1.25, 24.52], [-5.06, -2.9, 49.3], [-3.79, 3.65, 48.53], [-2.53, 5.84, 47.52], [-3.8, 3.65, 45.71], [-2.54, 5.83, 44.75], [-5.06, -2.9, 43.83], [-2.54, 5.83, 42.0], [-5.06, -2.9, 41.06], [-3.8, 3.65, 40.12], [-5.06, -2.9, 38.28], [-3.8, 3.65, 37.34], [-2.54, 5.83, 36.41], [-3.8, 3.65, 34.57], [-2.54, 5.83, 33.63], [-5.06, -2.9, 32.69], [-2.54, 5.83, 30.86], [-5.06, -2.91, 29.91], [-3.75, 3.67, 28.97], [-5.06, -2.91, 26.94], [-3.61, 3.75, 26.31], [-2.38, 7.11, 24.53]], "relaxed_positions_A": [[-5.05, -0.0, 6.7], [-3.41, 2.73, 7.03], [-0.98, 1.59, 7.03], [-3.18, 0.05, 7.03], [-5.05, 2.91, 7.86], [-2.53, 1.46, 8.37], [-4.2, 1.59, 9.23], [-6.61, 2.84, 9.23], [-4.32, 4.31, 9.23], [-2.52, 4.37, 10.18], [-5.04, 2.91, 10.72], [-0.84, 1.29, 11.65], [-3.51, 0.08, 11.65], [-3.22, 2.99, 11.65], [-2.52, 1.46, 12.45], [-2.52, 4.37, 13.06], [-1.68, 0.17, 13.86], [-4.06, 1.37, 13.86], [-1.83, 2.83, 13.86], [-5.04, 2.91, 14.76], [-2.52, 1.46, 15.35], [-5.89, 4.2, 16.25], [-3.51, 3.0, 16.25], [-5.74, 1.54, 16.25], [-5.04, 0.0, 17.05], [-5.04, 2.91, 17.66], [-6.73, 3.08, 18.47], [-4.06, 4.28, 18.47], [-4.35, 1.37, 18.47], [-2.52, 1.46, 19.36], [-5.05, 0.0, 19.94], [-3.35, 2.76, 20.89], [-0.98, 1.52, 20.89], [-3.24, 0.09, 20.9], [-5.05, 2.92, 21.66], [-2.53, 1.46, 22.25], [-4.19, 1.66, 23.18], [-6.66, 2.9, 23.07], [-4.45, 4.28, 23.08], [-2.64, 4.28, 23.87], [-0.0, -0.0, 6.7], [-5.94, -1.64, 7.03], [-3.5, 5.96, 7.03], [-5.71, 4.42, 7.03], [-0.0, 2.91, 7.86], [-5.05, -2.91, 8.37], [-6.72, -2.78, 9.23], [-1.57, 2.84, 9.23], [-6.85, -0.06, 9.23], [-5.05, 0.0, 10.18], [-0.0, 2.91, 10.72], [-3.36, 5.66, 11.65], [-6.03, 4.45, 11.65], [-5.74, -1.37, 11.65], [-5.04, 5.82, 12.45], [-5.04, 0.0, 13.06], [-4.2, 4.53, 13.86], [-6.58, -3.0, 13.86], [-4.35, -1.54, 13.86], [0.0, 2.91, 14.76], [-5.04, 5.82, 15.35], [-0.84, 4.2, 16.25], [-6.03, -1.37, 16.25], [-0.7, 1.54, 16.25], [-7.57, 4.37, 17.05], [0.0, 2.91, 17.66], [-1.68, 3.08, 18.47], [-6.58, -0.08, 18.47], [-6.87, -2.99, 18.47], [-5.04, -2.91, 19.33], [-0.0, 8.73, 19.94], [-5.89, -1.62, 20.83], [-3.5, 5.9, 20.83], [-5.75, 4.45, 20.83], [-7.55, -1.46, 21.66], [-5.05, -2.92, 22.21], [-6.68, -2.67, 23.08], [-1.52, 2.8, 23.17], [-6.78, -0.06, 23.07], [-4.92, -0.05, 23.85], [-2.53, 4.37, 6.7], [-0.89, 7.1, 7.03], [-6.02, 1.59, 7.03], [-0.66, 4.42, 7.03], [-2.53, -1.46, 7.86], [-0.0, 5.82, 8.37], [-1.67, 5.96, 9.23], [-4.09, -1.53, 9.23], [-1.8, -0.06, 9.23], [-0.0, 0.0, 10.18], [-2.52, -1.46, 10.72], [-5.89, 1.29, 11.65], [-0.98, 4.45, 11.65], [-0.7, 7.36, 11.65], [-7.57, 1.46, 12.45], [0.0, 8.74, 13.06], [-6.73, 0.17, 13.86], [-1.54, 5.74, 13.86], [-6.87, 2.83, 13.86], [-2.52, 7.28, 14.76], [-7.57, 1.46, 15.35], [-3.36, -0.17, 16.25], [-0.98, 7.37, 16.25], [-3.22, 5.91, 16.25], [-2.52, 4.37, 17.05], [-2.52, 7.28, 17.66], [-4.2, -1.29, 18.47], [-1.54, -0.08, 18.47], [-1.83, 5.74, 18.47], [-7.57, 1.46, 19.36], [-2.51, 4.37, 19.94], [-0.84, 7.12, 20.87], [-6.02, 1.54, 20.88], [-0.7, 4.45, 20.88], [-2.53, 7.26, 21.65], [-7.57, 1.46, 22.27], [-1.71, 5.9, 23.07], [-4.02, -1.62, 23.07], [-1.87, -0.09, 23.17], [-0.03, 0.14, 23.88], [-1.26, -0.72, 49.37], [-0.0, 5.83, 48.6], [-6.31, 3.65, 47.59], [-0.0, 5.83, 45.79], [-6.31, 3.65, 44.83], [-1.26, -0.72, 43.91], [-6.31, 3.65, 42.07], [-1.26, -0.72, 41.13], [-0.0, 5.83, 40.19], [-1.26, -0.72, 38.36], [-0.0, 5.83, 37.42], [-6.31, 3.65, 36.48], [-0.0, 5.83, 34.64], [-6.31, 3.65, 33.71], [-1.26, -0.72, 32.77], [-6.31, 3.65, 30.93], [-1.29, -0.74, 30.0], [-0.0, 5.82, 29.05], [-1.25, 7.84, 27.22], [0.02, 5.81, 25.99], [-5.28, 2.86, 24.55], [-5.05, 1.47, 49.37], [-3.78, -0.72, 48.6], [-2.52, 1.47, 47.59], [-3.79, -0.72, 45.79], [-2.52, 1.47, 44.83], [-5.05, 1.47, 43.91], [-2.53, 1.46, 42.07], [-5.05, 1.47, 41.13], [-3.79, -0.72, 40.19], [-5.05, 1.46, 38.36], [-3.79, -0.72, 37.42], [-2.53, 1.47, 36.48], [-3.79, -0.72, 34.64], [-2.53, 1.47, 33.71], [-5.05, 1.47, 32.77], [-2.53, 1.46, 30.93], [-5.05, 1.49, 30.0], [-3.84, -0.7, 29.03], [-5.19, 1.61, 27.24], [-3.98, -0.63, 26.34], [-2.54, 1.46, 25.82], [-1.26, 3.65, 49.37], [-0.0, 1.47, 48.6], [-6.31, -0.72, 47.59], [-0.0, 1.47, 45.79], [-6.31, -0.72, 44.83], [-1.26, 3.65, 43.91], [-6.31, -0.72, 42.07], [-1.26, 3.65, 41.13], [-0.0, 1.47, 40.19], [-1.26, 3.65, 38.36], [-0.0, 1.47, 37.42], [-6.31, -0.72, 36.48], [-0.0, 1.46, 34.64], [-6.31, -0.72, 33.71], [-1.26, 3.65, 32.77], [-6.31, -0.72, 30.93], [-1.24, 3.63, 30.0], [-0.01, 1.4, 29.03], [-1.1, 3.74, 27.22], [-0.02, 1.26, 26.34], [-7.5, -1.23, 24.55], [-5.05, -2.9, 49.37], [-3.78, 3.65, 48.6], [-2.52, 5.84, 47.59], [-3.79, 3.65, 45.79], [-2.52, 5.83, 44.83], [-5.05, -2.9, 43.91], [-2.53, 5.83, 42.07], [-5.05, -2.9, 41.13], [-3.79, 3.65, 40.19], [-5.05, -2.9, 38.36], [-3.79, 3.65, 37.42], [-2.53, 5.83, 36.48], [-3.79, 3.65, 34.64], [-2.53, 5.83, 33.71], [-5.05, -2.9, 32.77], [-2.53, 5.83, 30.93], [-5.05, -2.91, 29.97], [-3.74, 3.68, 29.03], [-5.06, -2.9, 27.01], [-3.62, 3.77, 26.33], [-2.39, 7.11, 24.54]], "largest_force_eV_per_A": 0.07}, "notes_on_the_results": {"warnings": ["In r²SCAN's narrower gaps the two crystals' bands overlap, so charge that passes between them may make the offsets too small.", "The joined cell has rearranged, moving an atom of Mg in Mg₂Ge by 1.5 Å, and another search could end elsewhere."]}, "run_times": ["structure search with the learned potential PET-MAD and D3 (204 atoms): 421 s on 16 vCPUs (AMD EPYC).", "r²SCAN+rVV10 potentials and edges of a bulk crystal in our DFT code, 2 runs (3 to 10 atoms): 4 to 5 s each on 16 vCPUs (AMD EPYC).", "HSE06 band edges of a bulk crystal in our DFT code, 2 runs (3 to 10 atoms): 7 to 9 s each on 16 vCPUs (AMD EPYC).", "r²SCAN+rVV10 relaxation of a slab in our DFT code, 3 runs (84 to 204 atoms): 74 to 373 s each on 16 vCPUs (Intel Xeon).", "r²SCAN+rVV10 single point of a slab in our DFT code, 3 runs (84 to 204 atoms): 127 to 537 s each on 16 vCPUs (Intel Xeon)."]}